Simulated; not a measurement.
{"formula": "Ta6AlSi", "space_group": "Pm-3", "property": "Bader charges", "method": {"name": "r²SCAN, with Bader's analysis of the density", "program": "our DFT code", "known_error": "In our tests on over 100 crystals, our DFT code's and VASP's mean charges of an element differed by 0.01 e in the median, and by about 0.3 e at most, in perchlorates, where our DFT code's match a calculation with all the electrons."}, "notes": ["A Bader charge is not an oxidation state: in a salt it's usually smaller, and in an alloy it also counts how the atoms share the space.", "Our own script averages the atoms' charges, and gives any maximum of the density on a bond between two like atoms of a non-metal or metalloid to those atoms.", "Electrons between the atoms, as in an electride, count as an atom's unless the density has a maximum there.", "The values leave out spin–orbit coupling."], "values": {"mean_charges_e": {"Ta": 0.17, "Al": 0.19, "Si": -1.22}, "mean_basin_volumes_Å3": {"Ta": 17.4, "Al": 12.9, "Si": 18.4}}, "structure": {"cell": {"a": 5.14}, "sites": [["Ta", "6f", 0.2514, 0, 0.5], ["Al", "1a", 0, 0, 0], ["Si", "1b", 0.5, 0.5, 0.5]], "relaxed_in": "r²SCAN", "starting_structure": "a guess, made by putting other elements into a structure that a learned potential had relaxed, and scaling its cell"}, "ground_state": {"method": "r²SCAN", "program": "our DFT code", "energy_above_hull_meV_per_atom": 132, "magnetic_order": "none"}, "run_times": {"this_property": ["Our DFT code, r²SCAN single point with Bader charges (8 atoms, 686 k-points): 19 s on 4 vCPUs (AMD EPYC)."]}}